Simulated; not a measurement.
{"title": "Ordered monolayers of R–COOH (R = butyl) on bare Al(111)", "method": "Plane-wave PAW DFT in VASP 6.6.1, at 0 K with no vibrations. rev-vdW-DF2 relaxed the structures, and r²SCAN+rVV10, optB88-vdW and BEEF-vdW are single points on those. The three vdW-DFs use VASP's recommended PAW datasets at 500 eV, and r²SCAN+rVV10 harder ones at 600 eV. The single points have real-space projectors, a dipole correction and on a metal a finer mesh of k-points than the relaxations. Smearing is Gaussian, of 0.15 eV on a metal and otherwise 0.03, and energies are extrapolated to none. At each density, rigid molecules with extended chains were packed from random starts, the learned potential PET-MAD-S with D3 relaxed and varied the best of those, and DFT relaxed the lowest few. The free molecule is the lowest of up to four conformers, with its chain extended.", "known_errors": "This kind of calculation missed our marks against measured monolayers, each of which was compared at its measured density, or else at the one with the lowest energy per molecule. For 33 layers the change of work function was off by 0.5 to 0.6 eV (69 to 87%, by the functional), mostly too negative, which is about as poor as guessing one value. Only 8 of those were measured from a clean face, and there rev-vdW-DF2 was off by 0.4 eV (56%). The tilts of 22 were off by 23° (109%), mostly too large. The thicknesses of 13 were off by 18%, and the densities of 18 by 19%, both mostly too small. The energies are unchecked. A second, harder search of 55 random layers found a packing over 0.1 eV lower for 3 of them, by up to 0.3 eV (16%). It moved their changes of work function, which depend strongly on the packing, by about 0.14 eV (12%) on average, and by up to 1.6 eV. Finer k-points moved 16 layers' energies by at most 0.02 eV (0.3% on average). The layer is a perfect crystal with at most three molecules in its cell, on a flat face. So small a cell can space the heads unevenly, which overstates a layer's crowding. A real layer has disordered chains, domains and pinholes, and may rebuild the face, as thiolates do on Cu, Ag and Au by binding adatoms. The search started from the stated form of the head, with acidic protons free to move, so another form may be lower. No barrier to forming the layer, or to its falling apart, was calculated. The energies leave out the entropy that a gas loses on binding, and any solvent, so they don't by themselves say which density forms. ", "face": {"name": "bare Al(111)", "made": "The slab was cut from the bulk crystal, with 4 atomic layers. The lowest 2 are held at the bulk's places. It keeps the lattice constants of r²SCAN+rVV10, and was relaxed again in each layer's own cell.", "known_error": "This slab is thin: in single points with six more planes, three layers bound 0.05 to 0.14 eV (3 to 4%) more weakly, and their changes of work function were up to 0.1 eV (8%) more negative."}, "molecule": {"formula": "C₅H₁₀O₂", "smiles": "OC(=O)CCCC", "R": "butyl"}, "equation": "R–COOH → RCOO* + ½ H₂", "notation": "* marks what is on the face, and a negative energy is downhill from the clean face and the gas. A tilt is from the face's normal, and the thickness runs from the clean face's highest atom to each molecule's highest, both other than H, and is averaged over the cell's molecules. The change of work function is that of the vacuum level over the face, against that under the slab.", "layers": [{"molecules_per_nm²": 4.84, "area_per_molecule_Å²": 20.7, "molecules_in_the_cell": 1, "k_points": "10×10", "energy_of_the_equation_per_molecule_eV": {"rev-vdW-DF2": -2.03, "r²SCAN+rVV10": -2.04, "optB88-vdW": -2.29, "BEEF-vdW": -1.86}, "energy_per_area_in_rev-vdW-DF2_eV_per_nm²": -9.8, "change_of_work_function_eV": {"rev-vdW-DF2": -1.76, "r²SCAN+rVV10": -1.93, "optB88-vdW": -1.71, "BEEF-vdW": -1.69}, "work_function_of_the_clean_slab_eV": {"rev-vdW-DF2": 4.3, "r²SCAN+rVV10": 4.21, "optB88-vdW": 4.26, "BEEF-vdW": 4.32}, "tilt_of_each_tail_degrees": [37], "thickness_Å": 7.0, "gauche_bonds_within_the_cell's_tails": 0, "each_molecule's_bonds_to_the_face_Å": ["O–Al 1.92, O–Al 1.93"], "packings_relaxed_with_the_potential": 57, "DFT's_other_packings_above_it_eV_per_molecule": [0.03, 0.04]}, {"molecules_per_nm²": 4.15, "area_per_molecule_Å²": 24.1, "molecules_in_the_cell": 2, "k_points": "4×9", "energy_of_the_equation_per_molecule_eV": {"rev-vdW-DF2": -2.03, "r²SCAN+rVV10": -2.02, "optB88-vdW": -2.29, "BEEF-vdW": -1.88}, "energy_per_area_in_rev-vdW-DF2_eV_per_nm²": -8.4, "change_of_work_function_eV": {"rev-vdW-DF2": -1.63, "r²SCAN+rVV10": -1.77, "optB88-vdW": -1.59, "BEEF-vdW": -1.56}, "work_function_of_the_clean_slab_eV": {"rev-vdW-DF2": 4.23, "r²SCAN+rVV10": 4.15, "optB88-vdW": 4.21, "BEEF-vdW": 4.27}, "tilt_of_each_tail_degrees": [51, 41], "thickness_Å": 6.6, "gauche_bonds_within_the_cell's_tails": 0, "each_molecule's_bonds_to_the_face_Å": ["O–Al 1.93, O–Al 1.94", "O–Al 1.92, O–Al 1.93"], "packings_relaxed_with_the_potential": 80, "DFT's_other_packings_above_it_eV_per_molecule": [0.01, 0.01]}, {"molecules_per_nm²": 3.63, "area_per_molecule_Å²": 27.6, "molecules_in_the_cell": 1, "k_points": "7×8", "energy_of_the_equation_per_molecule_eV": {"rev-vdW-DF2": -2.08, "r²SCAN+rVV10": -2.06, "optB88-vdW": -2.35, "BEEF-vdW": -1.82}, "energy_per_area_in_rev-vdW-DF2_eV_per_nm²": -7.6, "change_of_work_function_eV": {"rev-vdW-DF2": -1.25, "r²SCAN+rVV10": -1.37, "optB88-vdW": -1.22, "BEEF-vdW": -1.2}, "work_function_of_the_clean_slab_eV": {"rev-vdW-DF2": 4.25, "r²SCAN+rVV10": 4.17, "optB88-vdW": 4.23, "BEEF-vdW": 4.29}, "tilt_of_each_tail_degrees": [73], "thickness_Å": 5.1, "gauche_bonds_within_the_cell's_tails": 0, "each_molecule's_bonds_to_the_face_Å": ["O–Al 1.93, O–Al 1.93"], "packings_relaxed_with_the_potential": 69, "DFT's_other_packings_above_it_eV_per_molecule": [0.06, 0.08]}], "between_the_densities": {"molecules_per_nm²_with_the_lowest_energy_per_molecule": {"rev-vdW-DF2": 3.63, "r²SCAN+rVV10": 3.63, "optB88-vdW": 3.63, "BEEF-vdW": 4.15}, "one_density_is_within_0.05_eV_of_the_lowest_in_every_method": false, "energy_of_each_added_molecule_eV": {"from 3.63 to 4.15 per nm²": {"rev-vdW-DF2": -1.7, "r²SCAN+rVV10": -1.7, "optB88-vdW": -1.9, "BEEF-vdW": -2.3}, "from 4.15 to 4.84 per nm²": {"rev-vdW-DF2": -2.0, "r²SCAN+rVV10": -2.2, "optB88-vdW": -2.3, "BEEF-vdW": -1.7}}, "note": "An added molecule's energy is a small difference between two layers, which magnifies their errors several times."}, "structure_of_one_layer": {"molecules_per_nm²": 4.84, "cell_Å": [[-4.23, -2.442, 0.0], [0.0, -4.885, 0.0], [0.0, 0.0, 36.0]], "atoms_Å": ["Al -2.82 -3.26 1.00 held", "Al -1.41 -4.07 3.30 held", "Al -0.04 0.02 5.75", "Al -2.80 -3.27 7.91", "Al -1.41 -0.81 1.00 held", "Al 0.00 -1.63 3.30 held", "Al -2.82 -4.92 5.70", "Al -1.39 -0.84 8.24", "Al 0.00 -3.26 1.00 held", "Al -2.82 -1.63 3.30 held", "Al -1.38 -2.42 5.70", "Al 0.03 -3.26 8.20", "O -0.16 -3.48 10.10", "C -0.82 -4.39 10.72", "O -1.30 -5.43 10.15", "C -1.12 -4.18 12.18", "C -0.12 -3.30 12.92", "C -0.55 -3.02 14.36", "C 0.45 -2.15 15.12", "H -1.23 -5.17 12.66", "H -2.13 -3.71 12.20", "H 0.87 -3.78 12.91", "H -0.01 -2.35 12.36", "H -1.54 -2.52 14.35", "H -0.70 -3.97 14.89", "H 0.11 -1.96 16.16", "H 1.43 -2.64 15.18", "H 0.59 -1.18 14.63"]}, "run_times": ["rev-vdW-DF2 relaxation of a molecule in VASP, with the learned potential PET-MAD-S choosing the steps, 2 runs (17 atoms): 191 to 204 s each on 32 vCPUs (AMD EPYC).", "single points of a molecule in VASP, in rev-vdW-DF2, optB88-vdW, BEEF-vdW (17 atoms): 233 s on 32 vCPUs (AMD EPYC).", "single points of a molecule in VASP, in r²SCAN+rVV10 (17 atoms): 247 s on 32 vCPUs (Intel Xeon).", "rev-vdW-DF2 relaxation of a molecule in VASP, with the learned potential PET-MAD-S choosing the steps (2 atoms): 160 s on 8 vCPUs (AMD EPYC).", "single points of a molecule in VASP, in rev-vdW-DF2, optB88-vdW, BEEF-vdW (2 atoms): 206 s on 8 vCPUs (AMD EPYC).", "single points of a molecule in VASP, in r²SCAN+rVV10 (2 atoms): 183 s on 8 vCPUs (AMD EPYC).", "search over packings with the learned potential PET-MAD-S and D3, 2 runs (28 to 32 atoms): 158 to 163 s each on 16 vCPUs (AMD EPYC, Intel Xeon).", "rev-vdW-DF2 relaxation in VASP, with the learned potential PET-MAD-S choosing the steps, 14 runs (12 to 32 atoms): 314 to 1,055 s each on 16 vCPUs (AMD EPYC, Intel Xeon).", "single points in VASP, in rev-vdW-DF2, optB88-vdW, BEEF-vdW, 8 runs (12 to 32 atoms): 394 to 2,994 s each on 16 vCPUs (AMD EPYC, Intel Xeon).", "single points in VASP, in r²SCAN+rVV10, 6 runs (12 to 60 atoms): 557 to 2,425 s each on 32 vCPUs (AMD EPYC, Intel Xeon).", "single points in VASP, in rev-vdW-DF2, with spin, 2 runs (28 to 32 atoms): 334 to 446 s each on 16 vCPUs (Intel Xeon).", "search over packings with the learned potential PET-MAD-S and D3 (60 atoms): 377 s on 32 vCPUs (AMD EPYC).", "rev-vdW-DF2 relaxation in VASP, with the learned potential PET-MAD-S choosing the steps, 3 runs (60 atoms): 1,040 to 2,386 s each on 32 vCPUs (AMD EPYC).", "single points in VASP, in rev-vdW-DF2, optB88-vdW, BEEF-vdW, 2 runs (60 atoms): 1,250 to 1,495 s each on 32 vCPUs (AMD EPYC).", "single points in VASP, in rev-vdW-DF2, with spin (60 atoms): 561 s on 32 vCPUs (Intel Xeon)."]}